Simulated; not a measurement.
{"formula": "Au3Al2", "space_group": "Pnma", "property": "orbital make-up of the electronic states", "method": {"name": "r²SCAN, with Löwdin's projections of the states", "program": "our DFT code", "known_error": "In our tests on 61 crystals, our DFT code and VASP agreed within 0.05 eV on a centre and 1 point on a share nine times in ten, but another choice of orbitals often changes a share by 10 to 60% of itself, and typically moves a centre by 0.1 eV, or by 0.3 for an early metal's d and 0.7 for a metal's p."}, "notes": ["Our DFT code projects the states on free atoms' orbitals, made orthogonal by Löwdin's method, and our own script averages over energy, so counts and shares are approximate.", "A shell's centre is the mean energy of the middle 80% of its filled states, over all its element's atoms, and its marks are the means around their 10% and 90% points. Its count includes its share of the bonds, so a formally empty shell has one too.", "Energies are from the Fermi level, and states are counted down to −12 eV, or −17 for Al 3p. A shell may have gaps between its marks, so its centre is a mean and needn't be a level. Weight in a distant band can pull a mark far out, and the centre too.", "Densities of states are of both spins, and are converged to about 5%, except beside narrow peaks and in dips. Those at the Fermi level are averaged over about 0.1 eV, so beside a steep edge they take in its tail.", "The rest of the states lies in shells that aren't named, such as most elements' outer s, or in no orbital, as between the atoms. Most metals' empty p shells aren't projected on, so their neighbours' counts and shares take in part of that weight.", "These states are calculated without spin–orbit coupling, which would split Au 5d."], "caution": "The crystal's structure or ground state is in some doubt; see the notes after the results.", "structure": {"cell": {"a": 12.099, "b": 3.662, "c": 7.98}, "sites": [["Au", "4c", 0.0229, 0.25, 0.1265], ["Au", "4c", 0.1566, 0.25, 0.4424], ["Au", "4c", 0.1713, 0.25, 0.8182], ["Al", "4c", 0.2365, 0.25, 0.1296], ["Al", "4c", 0.4883, 0.25, 0.8535]], "relaxed_in": "r²SCAN", "starting_structure": "a guess, made by putting other elements into another crystal's structure, and relaxing or resizing it with learned potentials"}, "values": {"filled_shells": {"Au 5d": {"electrons_per_atom": 9.6, "centre_eV": -5.42, "lower_mark_eV": -7.0, "upper_mark_eV": -3.7}, "Al 3p": {"electrons_per_atom": 2.3, "centre_eV": -4.22, "lower_mark_eV": -8.1, "upper_mark_eV": -0.7}}, "states_at_the_fermi_level_per_eV_per_atom": 0.21, "mean_states_per_eV_per_atom_in_ranges_from_the_fermi_level": {"−1.5 to 0 eV": 0.3, "−0.3 to 0 eV": 0.25, "0 to 0.3 eV": 0.19, "0 to 1.5 eV": 0.25}, "shares_at_the_fermi_level_percent": {"Al 3p": 50, "Au 5d": 15, "the rest": 36}, "states_at_the_fermi_level_per_eV_per_atom_of_its_element": {"Au 5d": 0.052, "Al 3p": 0.26}}, "ground_state": {"method": "r²SCAN", "program": "our DFT code", "energy_above_hull_meV_per_atom": 7, "magnetic_order": "none"}, "notes_on_the_results": {"notes": ["Within 1.5 eV of the Fermi level the density of states, per eV and atom and averaged over about 0.1 eV, is highest (0.35) at +1.35 eV. Within 1.5 eV of the Fermi level it is lowest (0.18) at +0.35 eV.", "The remaining notes are on the crystal's structure and ground state.", "Learned potentials relaxed some other structures of this formula and put them higher, and DFT didn't calculate them, so one may still be lower."]}, "run_times": {"this_property": ["Our DFT code, r²SCAN single point with density of states (20 atoms, 150 k-points, 972-point k-mesh for the density of states): 1.9 min on 16 vCPUs (Intel Xeon)."]}}